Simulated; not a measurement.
{"solid": "WCl2", "about": "A crystal that was tested as a rival to conductors in their atomic layer deposition. It may be unstable, or no solid at these temperatures. It was relaxed from a database's structure, with no shaking. No other forms were searched, so this needn't be the lowest or the usual one.", "method": "Plane-wave PAW DFT, with no Hubbard U or spin–orbit coupling. rev-vdW-DF2 made the structures, and the other functionals are single points on those. Each energy had a search for lower electronic states, and is extrapolated to no smearing. optB88-vdW is close kin to rev-vdW-DF2, so their agreement shows little, and RPBE has no dispersion, which leaves layered and molecular crystals strained or unbound. Every functional's thermal terms come from rev-vdW-DF2's harmonic phonons (by phonopy), at a fixed volume, with no electronic, magnetic or configurational entropy. Melting, sublimation and other changes of phase are ignored.", "lab_check": "This sort of solid hasn't been checked against measurements here.", "formation_in_eV_an_atom": {"from": "solid W and Cl₂ as an ideal gas at 1 bar", "static_energy": {"rev-vdW-DF2": -0.856, "r²SCAN+rVV10": -0.95, "optB88-vdW": -0.922, "RPBE": -0.673}, "agreement_on_that": "The methods agree on the sign, and range over 0.28 eV an atom, or 33% of their mean.", "enthalpy_at_298_K": {"rev-vdW-DF2": -0.842, "r²SCAN+rVV10": -0.937, "optB88-vdW": -0.909, "RPBE": -0.659}, "free_energy_at_200_°C": {"rev-vdW-DF2": -0.58, "r²SCAN+rVV10": -0.674, "optB88-vdW": -0.646, "RPBE": -0.397}, "free_energy_at_300_°C": {"rev-vdW-DF2": -0.526, "r²SCAN+rVV10": -0.62, "optB88-vdW": -0.592, "RPBE": -0.343}, "free_energy_at_400_°C": {"rev-vdW-DF2": -0.473, "r²SCAN+rVV10": -0.567, "optB88-vdW": -0.54, "RPBE": -0.29}}, "in_rev-vdW-DF2": {"space_group": "Cmce (64)", "volume_in_Å³_an_atom": 25.2, "shortest_distances_in_Å": {"Cl–W": 2.39, "W–W": 2.616}, "structure": {"cell": {"a_Å": 9.046, "b_Å": 9.046, "c_Å": 11.351, "alpha": 90.0, "beta": 90.0, "gamma": 77.6}, "fractional_positions": "W 0.1316 0.1316 0.0000; W 0.8684 0.8684 0.0000; W 0.3684 0.3684 0.5000; W 0.6316 0.6316 0.5000; W 0.5658 0.4342 0.3509; W 0.4342 0.5658 0.6491; W 0.9342 0.0658 0.8509; W 0.0658 0.9342 0.1491; W 0.8506 0.1494 0.0657; W 0.1494 0.8506 0.9343; W 0.6494 0.3506 0.5657; W 0.3506 0.6494 0.4343; Cl 0.3011 0.3011 0.0000; Cl 0.6989 0.6989 0.0000; Cl 0.1989 0.1989 0.5000; Cl 0.8011 0.8011 0.5000; Cl 0.0443 0.2054 0.2060; Cl 0.9557 0.7946 0.7940; Cl 0.4557 0.2946 0.7060; Cl 0.2946 0.4557 0.2940; Cl 0.5443 0.7054 0.2940; Cl 0.7054 0.5443 0.7060; Cl 0.2054 0.0443 0.7940; Cl 0.7946 0.9557 0.2060; Cl 0.6433 0.3567 0.1436; Cl 0.3567 0.6433 0.8564; Cl 0.8567 0.1433 0.6436; Cl 0.1433 0.8567 0.3564; Cl 0.0810 0.6685 0.0804; Cl 0.9190 0.3315 0.9196; Cl 0.4190 0.8315 0.5804; Cl 0.8315 0.4190 0.4196; Cl 0.5810 0.1685 0.4196; Cl 0.1685 0.5810 0.5804; Cl 0.6685 0.0810 0.9196; Cl 0.3315 0.9190 0.0804"}, "phonons": {"atoms_in_the_supercell": 36, "highest_in_cm⁻¹_with_no_LO–TO_splitting": 332, "zero_point_energy_in_eV_an_atom": 0.036, "entropy_at_298_K_in_J/K_a_mole_of_formula_units": 95.0}}, "Kohn–Sham_gap_in_eV_on_the_k-mesh,_which_can_miss_the_band_edges_or_a_crossing": {"rev-vdW-DF2": 2.84, "r²SCAN+rVV10": 3.18, "optB88-vdW": 2.86, "RPBE": 2.9}, "run_times": ["rev-vdW-DF2 relaxation of a crystal (36 atoms): 18 s on 16 vCPUs (AMD EPYC).", "rev-vdW-DF2 single point, with a search for lower electronic states (36 atoms): 18 s on 16 vCPUs (AMD EPYC).", "r²SCAN+rVV10 single point, with a search for lower electronic states (36 atoms): 44 s on 16 vCPUs (AMD EPYC).", "optB88-vdW single point, with a search for lower electronic states (36 atoms): 19 s on 16 vCPUs (AMD EPYC).", "RPBE single point, with a search for lower electronic states (36 atoms): 22 s on 16 vCPUs (AMD EPYC).", "rev-vdW-DF2 forces for phonopy's finite displacements, in the DFT code (36 atoms): 154 s on 16 vCPUs (AMD EPYC)."]}